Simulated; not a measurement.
{"formula": "Ag3AsSe4", "space_group": "I-42m", "property": "surface energy and work function", "of": {"face": "(1 0 1)", "termination": "half a plane of Ag, with Se at 0.81 Å beneath it as cut"}, "method": {"name": "r²SCAN+rVV10 on a slab", "program": "dft"}, "notes": ["The cut leaves half of one plane on each side, and a face that ends in a whole plane can have very different values.", "The cut breaks 10.3 Ag–Se (2.60 to 2.67 Å) bonds per nm², for the two new faces together.", "The slab is bare and stoichiometric. A learned potential (PET-OMat) chose its cut and starting positions, from which r²SCAN+rVV10 relaxed it, with its middle held.", "The remaining notes are on the crystal's structure and ground state.", "r²SCAN+rVV10 puts Cu's and Ag's filled d levels too high, so such a compound's gap is typically 0.6 to 1.1 eV too narrow, and can close."], "caution": "Some of these results are doubtful; see the notes after them.", "values": {"surface_energy_J_per_m2": null, "work_function_eV": null}, "structure": {"cell": {"a": 5.969, "c": 11.518}, "sites": [["Ag", "2a", 0, 0, 0], ["Ag", "4d", 0, 0.5, 0.25], ["As", "2b", 0, 0, 0.5], ["Se", "8i", 0.2289, 0.2289, 0.3814]], "relaxed_in": "r²SCAN+rVV10", "starting_structure": "a guess, made by putting other elements into another crystal's structure, and relaxing or resizing it with learned potentials", "slab": {"atoms": 48, "thickness_A": 15.9, "surface_cell": {"a": 5.97, "b": 12.97, "gamma": 90.0}}}, "ground_state": {"method": "r²SCAN+rVV10", "program": "dft", "energy_above_hull_meV_per_atom": 58, "magnetic_order": "none"}, "notes_on_the_results": {"notes": ["More than 3.5 Å below the face, neighbouring atoms move 0.5 Å against each other as the slab relaxes, so it may no longer be a piece of this crystal. So its figures are unreliable, and none is given as a value.", "The remaining notes are on the crystal's structure and ground state.", "Another structure of this formula, one built by analogy with a form of Ag₃PSe₄, in space group Pmn2_1, lies 19 meV per atom below the crystal."], "on_the_method": {"known_error": "None applies, since it gives no value."}}, "run_times": {"this_property": ["The learned potential PET-OMat, first guess at the structure, which DFT may not use (8 atoms): 10 s on 4 vCPUs (AMD EPYC).", "The learned potential PET-OMat, screening and relaxations of candidate slabs, 3 runs (at most 112 atoms): from 62 s (1 face) to 8.3 min (13 faces) on 16 vCPUs, summing to 11 min.", "r²SCAN+rVV10 relaxation in a fixed cell, 4 runs (cell with vacuum): from 61 s (24 atoms, 49 k-points, 5 steps) to 3.2 min (48 atoms, 21 k-points, 8 steps) on 16 vCPUs (AMD EPYC), summing to 8.4 min.", "r²SCAN+rVV10 single point, 7 runs: from 23 s (8 atoms, 1,024 k-points) to 2.9 min (48 atoms, 50 k-points, cell with vacuum) on 16 vCPUs (AMD EPYC), summing to 10 min.", "r²SCAN+rVV10 single point with band energies (24 atoms, 100 k-points, bands at 28 k-points, cell with vacuum): 1.7 min on 16 vCPUs (AMD EPYC).", "Together these used 8.4 vCPU-hours.", "These runs were for 4 cuts of its faces together."]}}